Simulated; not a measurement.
{"material": "amorphous Si₆₈Y₂₀Al₁₂ oxynitride with 31% N", "family": "silicate, aluminate and oxynitride glasses", "design": {"Al": 12, "Mg": 0, "Sr": 0, "La": 0, "Y": 20, "Sc": 0, "Ta": 0, "Ti": 0, "nitrogen": 31}, "nominal_atomic_percent": {"Si": 26.22, "Y": 7.71, "Al": 4.63, "O": 42.39, "N": 19.05}, "method": "One small cell of this glass, which a learned potential quenched from the melt. r²SCAN in the DFT code relaxed the atoms without spin, in a cell whose volume the potential had set, and HSE06 was run on the result. A gap lies between a cell's highest filled and lowest empty levels at Γ, so tail and defect states count. The formation energy is from the elements' crystals and O₂ and N₂ molecules, with no correction. The quench is many orders of magnitude faster than any real melt's, and the glass has no hydrogen or pores, so a deposited film may be denser or lighter. This composition may crystallise, unmix or lose nitrogen when it is really melted.", "check_against_measurements": "None of these values has been checked against measurements.", "atoms_in_the_cell": {"Al": 3, "N": 15, "O": 33, "Si": 21, "Y": 6}, "shows_crystalline_order": false, "formation_energy_ev_per_atom": -2.457, "r2scan_gap_ev": 3.493, "hse06_gap_ev": 4.417, "relaxation": {"converged": true, "steps": 5, "energy_change_ev": -0.104, "largest_force_left_ev_per_angstrom": 0.068}, "structure_from_the_learned_potential": {"cubic_cell_side_angstrom": 10.016, "positions_angstrom": {"Al": [[8.811, 7.13, 10.004], [7.678, 5.971, 2.65], [9.525, 5.006, 4.818]], "N": [[1.06, 4.161, 4.132], [0.104, 9.115, 4.929], [6.013, 2.515, 2.759], [5.0, 7.871, 2.446], [3.429, 5.66, 3.155], [3.319, 2.438, 3.995], [0.607, 4.644, 8.749], [2.141, 2.008, 8.752], [8.1, 8.339, 6.444], [0.479, 0.177, 0.377], [7.546, 7.183, 1.271], [0.016, 0.255, 7.487], [7.942, 3.351, 7.699], [0.675, 7.154, 0.246], [2.849, 9.072, 1.12]], "O": [[6.028, 5.553, 3.102], [8.532, 8.523, 8.925], [0.437, 2.863, 0.642], [2.707, 6.67, 8.573], [7.582, 8.961, 3.831], [3.047, 8.191, 6.383], [5.047, 7.084, 5.03], [2.363, 9.428, 8.521], [0.617, 8.38, 2.532], [8.662, 6.571, 4.129], [2.81, 8.817, 3.883], [1.363, 6.703, 4.575], [8.208, 3.831, 4.885], [9.474, 5.352, 6.51], [3.831, 2.367, 1.227], [8.484, 1.34, 5.608], [5.702, 8.943, 0.0], [5.275, 3.855, 8.111], [6.726, 3.331, 0.244], [0.851, 1.597, 2.843], [4.597, 0.358, 2.773], [5.292, 9.676, 5.932], [8.231, 5.825, 8.827], [8.416, 1.711, 1.712], [2.476, 4.631, 0.178], [5.241, 6.278, 0.252], [5.944, 1.378, 8.636], [5.312, 7.682, 7.517], [0.66, 7.677, 7.442], [3.156, 4.861, 5.759], [8.155, 4.346, 2.174], [1.152, 1.683, 5.393], [6.155, 2.387, 5.833]], "Si": [[7.728, 2.822, 6.009], [4.379, 2.016, 2.745], [9.124, 4.737, 7.928], [1.136, 0.597, 8.775], [1.275, 8.247, 4.017], [4.818, 6.546, 3.518], [0.021, 1.511, 1.431], [10.009, 0.62, 5.788], [3.718, 8.975, 2.525], [9.367, 8.625, 7.505], [5.929, 7.643, 1.001], [1.558, 5.915, 9.484], [8.557, 8.176, 4.82], [6.518, 2.902, 8.677], [1.202, 8.659, 1.031], [1.472, 3.374, 9.53], [2.333, 5.317, 4.408], [4.646, 8.197, 6.106], [7.347, 2.995, 1.811], [1.592, 2.529, 4.0], [2.215, 7.973, 7.727]], "Y": [[6.032, 5.879, 8.338], [4.404, 4.578, 1.447], [3.982, 0.588, 9.896], [3.989, 3.008, 6.22], [6.479, 0.644, 4.257], [6.64, 9.393, 7.967]]}}, "structure_relaxed_by_dft": {"cubic_cell_side_angstrom": 10.016, "positions_angstrom": {"Al": [[8.803, 7.133, 0.003], [7.69, 5.971, 2.636], [9.527, 4.997, 4.825]], "N": [[1.063, 4.172, 4.138], [0.104, 9.1, 4.923], [5.98, 2.564, 2.719], [5.011, 7.882, 2.464], [3.448, 5.657, 3.174], [3.309, 2.45, 3.998], [0.584, 4.642, 8.738], [2.107, 2.009, 8.748], [8.108, 8.283, 6.442], [0.49, 0.185, 0.386], [7.557, 7.207, 1.291], [0.011, 0.229, 7.483], [7.934, 3.354, 7.674], [0.668, 7.156, 0.231], [2.853, 9.086, 1.139]], "O": [[6.033, 5.567, 3.079], [8.554, 8.518, 8.924], [0.409, 2.869, 0.637], [2.719, 6.67, 8.594], [7.591, 8.95, 3.827], [3.086, 8.199, 6.422], [5.059, 7.07, 5.054], [2.339, 9.424, 8.55], [0.656, 8.344, 2.532], [8.684, 6.555, 4.117], [2.827, 8.822, 3.892], [1.401, 6.715, 4.605], [8.251, 3.782, 4.869], [9.426, 5.366, 6.51], [3.773, 2.366, 1.235], [8.458, 1.299, 5.6], [5.71, 8.96, 0.004], [5.268, 3.852, 8.1], [6.721, 3.342, 0.218], [0.827, 1.601, 2.841], [4.605, 0.373, 2.762], [5.328, 9.664, 5.917], [8.207, 5.815, 8.843], [8.401, 1.712, 1.719], [2.455, 4.624, 0.174], [5.25, 6.292, 0.265], [5.937, 1.38, 8.619], [5.343, 7.714, 7.541], [0.684, 7.657, 7.439], [3.157, 4.863, 5.773], [8.162, 4.354, 2.132], [1.122, 1.691, 5.393], [6.159, 2.388, 5.802]], "Si": [[7.725, 2.806, 5.993], [4.362, 2.026, 2.736], [9.092, 4.748, 7.924], [1.114, 0.597, 8.774], [1.297, 8.248, 4.024], [4.835, 6.553, 3.53], [0.006, 1.522, 1.432], [9.997, 0.599, 5.782], [3.731, 8.986, 2.54], [9.377, 8.589, 7.493], [5.946, 7.67, 1.02], [1.539, 5.906, 9.474], [8.564, 8.163, 4.813], [6.511, 2.899, 8.665], [1.211, 8.66, 1.033], [1.446, 3.379, 9.534], [2.334, 5.316, 4.407], [4.679, 8.197, 6.127], [7.341, 3.006, 1.788], [1.57, 2.53, 3.996], [2.229, 7.971, 7.752]], "Y": [[6.014, 5.874, 8.35], [4.407, 4.59, 1.461], [3.955, 0.597, 9.917], [3.984, 3.019, 6.191], [6.497, 0.638, 4.224], [6.683, 9.41, 7.976]]}}, "run_times": ["a learned potential's quench at 7 K/ps in LAMMPS, 4 melts to a run, 4 runs (399 to 402 atoms): 4,421 to 4,470 s each on 4 vCPUs (AMD EPYC).", "a learned potential's quench of 6 small cells in LAMMPS (83 atoms): 208 s on 4 vCPUs (Intel Xeon).", "r²SCAN relaxation, 6 runs (78 to 83 atoms): 24 to 173 s each on 16 vCPUs (Intel Xeon).", "r²SCAN single point, 6 runs (78 to 83 atoms): 6 to 15 s each on 16 vCPUs (Intel Xeon).", "HSE06 single point, 6 runs (78 to 83 atoms): 15 to 54 s each on 16 vCPUs (Intel Xeon)."]}